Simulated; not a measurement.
{"material": "P-3m1 SiTe₂(0001) on Pnma CaZrO₃(001)", "family": "metals on semiconductors and insulators", "design": {"substrate": "CaZrO3", "film": "SiTe2", "fit": 1}, "method": "One abrupt interface between two stoichiometric slabs in vacuum, at 0 K, with the film strained to the substrate. Indices are on the axes of each space group's standard setting. Each crystal was relaxed beforehand in r²SCAN+rVV10 in VASP. The learned potential PET-MAD ranked its faces and endings, and with D3 chose the arrangement, and but for magnetic metals and some other magnets set the film's thinning and inner displacements and each slab's far face, which DFT holds as they are. r²SCAN+rVV10 in our DFT code (PAW, 480 eV, dipole correction) relaxed up to 6 Å on each side of the interface, and the same atoms of each slab alone, for up to three pairs of endings. The values are those of the pair with the highest work of separation less the cost of its two cuts, which is the potential's less what the bare slabs gain in DFT. Band edges are those of the unstrained bulk crystals in HSE06, plus any spin–orbit shift from r²SCAN in VASP, lined up by the atoms' potentials in each slab's middle, and followed to the interface along any field there.", "check_against_measurements": {"summary": "The barriers were compared with published measurements on 249 pairs, whatever face was measured and with a pair's two barriers related by its measured gap, and were 0.45 eV off for electrons and 0.53 for holes (root mean square), with the largest misses on wide gaps. Their differences between two substrates under one metal beat predicting none, though for electrons only narrowly without the gaps of over 5 eV, but those between two metals on one substrate didn't: they were 0.44 eV off against 0.38, though 70% of those measured at 0.2 eV or more had the right sign. The works were compared with those of 62 pairs, mostly from liquid drops on ceramics or glass and then raised by 28% (the median by which the solid metals' calculated surface energies exceed their liquids' measured surface tensions), and were 0.76 J/m² too high on average, most of all on nitrides, SiC and diamond, and their differences were worse than predicting none (1.04 against 0.54 J/m²). The dipole is unchecked. Where two metals' barriers were calculated to differ by 0.65 eV or more, the measured difference was typically a third of that, so a ranking of metals is the calculation's, and may not hold in real contacts. The 25 electron barriers that were calculated at 0.6 eV or less, with 1.5 eV or more for holes, were 0.5 eV too low on average. About a fifth of the library was added after this comparison: most of its magnets, ordered alloys and semimetals, every crystal of over 24 atoms, and those with Pr, Nd or a noble gas. Eleven electron barriers with those metals, seven of them Cr's, were then 0.77 eV off, or 0.43 without Cr on BN, which was 2.2 eV too low. Three more were stopped unfinished.", "properties": {"electron barrier": {"bar": "missed, with an error in a change of substrate of 0.63 eV, against a bar of 0.40 and 1.31 for predicting no change", "least_change_taken_as_resolved": "0.65 eV"}, "hole barrier": {"bar": "missed, with an error in a change of substrate of 0.80 eV, against a bar of 0.40 and 1.71 for predicting no change", "least_change_taken_as_resolved": "0.8 eV"}}, "failed": {"a barrier's change between two metals on one substrate": "an error of 0.44 eV, against a bar of 0.40 and 0.38 for predicting no change", "work of separation": "an error in a change of 1.04 J/m², against a bar of 0.45 and 0.54 for predicting no change"}}, "known_limit": "Against measurements of liquid metals on crystals with a gap, this method's works of separation did worse than predicting no change. They are those of ideal, clean faces, and can be many times the measured ones, above all on diamond, SiC and nitrides.", "warnings": ["Nothing tests how far the two crystals would react in time, or whether this interface could be grown. Other faces, endings or oxygen contents can give very different values."], "substrate": {"formula": "CaZrO3", "space_group": "Pnma", "lattice_lengths_A": [5.766, 7.999, 5.572], "face": "(001)", "cells_in_the_ending": 1, "outer_planes_before_relaxing": "O₂, O at 0.5 Å, Ca₂Zr₂ at 1.1 Å, O at 1.7 Å", "on_the_relaxed_bare_face": "each element's outermost atom lies at a depth of 0.0 Å for O, 0.5 Å for Ca and 0.8 Å for Zr", "hse06_gap_eV": 5.63, "r2scan_rvv10_gap_without_spin_orbit_coupling_eV": 4.57, "spin_orbit_coupling_included": true, "bare_ionisation_energy_eV": 7.06, "bare_electron_affinity_eV": 1.43}, "film": {"formula": "SiTe2", "space_group": "P-3m1", "lattice_lengths_A": [3.786, 3.786, 6.783], "face": "(0001)", "cells_in_the_ending": 1, "outer_planes_before_relaxing": "Te, Si at 1.6 Å", "on_the_relaxed_bare_face": "each element's outermost atom lies at a depth of 0.0 Å for Te and 1.6 Å for Si", "note": "The lattice lengths are the unstrained crystal's, and the bare levels the strained film's.", "bare_work_function_eV": 5.13}, "fit": "11 cells of SiTe₂(0001) on 3 of CaZrO₃(001), with [14-50] along [110], in 138.3 Å² and 276 atoms; the film is strained by +3.5% and −2.1% in the plane and −0.3% along its normal", "values": {"electron_barrier_eV": 3.64, "hole_barrier_eV": 1.99, "work_of_separation_J_per_m2": 0.34, "shortest_distance_across_A": 3.05, "interface_dipole_eV": 0.06}, "standard_errors": {}, "definitions": {"electron_barrier_eV": "The substrate's conduction edge less the Fermi level.", "hole_barrier_eV": "The Fermi level less the substrate's valence edge.", "work_of_separation_J_per_m2": "The energy to part the interface into two relaxed slabs, with the film still strained.", "shortest_distance_across_A": "The shortest distance between an atom of the substrate and one of the film.", "interface_dipole_eV": "How far joining raises the film's levels against the substrate's, from where a common vacuum level puts them."}, "search": ["the learned potential PET-MAD, with D3's dispersion, relaxed 32 placings, and has a work of separation of 0.44 J/m² for this one", "CaZrO₃ ends, before relaxing and in one cell of its face, in O₂, O at 0.5 Å, Ca₂Zr₂ at 1.1 Å, O at 1.7 Å", "SiTe₂ ends, before relaxing and in one cell of its face, in Te, Si at 1.6 Å"], "other_endings": [], "bonding": "shortest distance across 3.05 Å (Te–O, the film's atom first); contacts within 1.17 times their covalent radii and 0.7 Å of both atoms' shortest: Te–Ca 2.9 per nm² at 3.44–3.66 Å, Te–Zr 0.7 per nm² at 3.61 Å", "structure": {"cell_A": [[5.766, 7.999, 0.0], [-11.531, 7.999, 0.0], [0.0, 0.0, 44.8]], "symbols": "O O O Ca Zr Zr Ca O O O O O O Ca Zr Zr Ca O O O O O O Ca Zr Zr Ca O O O O O O Ca Zr Zr Ca O O O O O O Ca Zr Zr Ca O O O O O O Ca Zr Zr Ca O O O O O O Ca Zr Zr Ca O O O O O O Ca Zr Zr Ca O O O O O O Ca Zr Zr Ca O O O O O O Ca Zr Zr Ca O O O O O O Ca Zr Zr Ca O O O O O O Ca Zr Zr Ca O O O O O O Ca Zr Zr Ca O O O O O O Ca Zr Zr Ca O O O O O O Ca Zr Zr Ca O O O O O O Ca Zr Zr Ca O O O O O O Ca Zr Zr Ca O O O O O O Ca Zr Zr Ca O O O O O O Ca Zr Zr Ca O O O O O O Ca Zr Zr Ca O O O O O O Ca Zr Zr Ca O O O Te Si Te Te Si Te Te Si Te Te Si Te Te Si Te Te Si Te Te Si Te Te Si Te Te Si Te Te Si Te Te Si Te Te Si Te Te Si Te Te Si Te Te Si Te Te Si Te Te Si Te Te Si Te Te Si Te Te Si Te Te Si Te Te Si Te", "substrate_atoms": 210, "positions_from_the_learned_potential_A": [[-3.74, 11.93, 7.03], [-3.74, 8.07, 7.03], [-5.99, 14.0, 7.22], [-2.65, 10.0, 7.75], [-5.49, 7.93, 7.86], [-5.49, 12.07, 7.86], [-8.36, 6.0, 7.54], [-0.27, 10.0, 7.82], [-1.67, 12.36, 8.96], [-7.44, 7.63, 8.96], [-4.74, 12.34, 9.66], [-10.5, 7.65, 9.66], [-3.17, 10.0, 9.98], [-6.08, 6.0, 10.57], [-2.84, 8.0, 10.59], [-2.84, 12.0, 10.59], [-5.44, 10.0, 10.75], [-8.41, 6.0, 11.2], [-1.18, 11.51, 11.75], [-1.18, 8.48, 11.75], [-4.03, 11.54, 12.31], [-4.03, 8.45, 12.31], [-5.53, 14.0, 12.81], [-2.58, 10.0, 13.33], [-5.77, 8.0, 13.41], [-5.77, 12.0, 13.41], [-3.18, 14.0, 13.48], [-0.24, 10.0, 14.0], [-1.73, 12.45, 14.5], [-7.5, 7.54, 14.5], [-4.61, 12.45, 15.1], [-10.38, 7.54, 15.1], [-3.12, 10.0, 15.6], [-6.07, 6.0, 16.12], [-2.88, 8.0, 16.19], [-2.88, 12.0, 16.19], [-5.46, 10.0, 16.27], [-8.41, 6.0, 16.79], [-1.15, 11.54, 17.29], [-1.15, 8.45, 17.29], [-4.03, 11.54, 17.88], [-4.03, 8.45, 17.88], [-5.53, 14.0, 18.38], [-2.58, 10.0, 18.9], [-5.77, 8.0, 18.98], [-5.77, 12.0, 18.98], [-3.18, 14.0, 19.05], [-0.24, 10.0, 19.58], [-1.73, 12.45, 20.08], [-7.5, 7.54, 20.08], [-4.58, 12.5, 20.62], [-10.34, 7.52, 20.62], [-3.12, 10.0, 21.16], [-6.07, 5.99, 21.71], [-2.93, 8.0, 21.8], [-2.93, 12.0, 21.8], [-5.44, 10.01, 21.86], [-8.39, 5.99, 22.41], [-1.02, 11.68, 22.68], [-1.03, 8.34, 22.66], [-4.13, 11.59, 23.38], [-4.13, 8.42, 23.39], [-5.52, 14.03, 24.38], [-3.24, 10.0, 24.9], [-6.04, 8.06, 24.54], [-6.04, 11.97, 24.54], [-3.17, 14.05, 24.66], [0.08, 9.98, 25.06], [-2.13, 12.07, 25.25], [-7.81, 7.95, 25.3], [2.03, 3.94, 7.03], [-9.5, 8.07, 7.03], [-0.22, 6.0, 7.22], [-8.42, 10.0, 7.75], [-11.25, 7.93, 7.86], [0.28, 4.07, 7.86], [3.17, 6.0, 7.54], [-6.04, 10.0, 7.82], [-7.44, 12.36, 8.96], [4.09, 7.63, 8.96], [1.03, 4.34, 9.66], [1.03, 7.65, 9.66], [-8.93, 10.0, 9.98], [-6.08, 14.0, 10.57], [-8.61, 8.0, 10.59], [-8.61, 12.0, 10.59], [0.32, 2.0, 10.75], [3.12, 6.0, 11.2], [-6.94, 11.51, 11.75], [-6.94, 8.48, 11.75], [1.73, 3.55, 12.31], [-9.8, 8.45, 12.31], [0.24, 6.0, 12.81], [-8.35, 10.0, 13.33], [0.0, 0.0, 13.41], [-0.0, 4.0, 13.41], [2.58, 6.0, 13.48], [-6.0, 10.0, 14.0], [-7.5, 12.45, 14.5], [4.03, 7.54, 14.5], [1.15, 4.45, 15.1], [1.15, 7.54, 15.1], [-8.89, 10.0, 15.6], [-6.07, 14.0, 16.12], [-8.65, 8.0, 16.19], [2.88, 4.0, 16.19], [0.3, 2.0, 16.27], [3.12, 6.0, 16.79], [-6.92, 11.54, 17.29], [-6.92, 8.45, 17.29], [1.73, 3.55, 17.88], [-9.8, 8.45, 17.88], [0.24, 6.0, 18.38], [-8.35, 10.0, 18.9], [0.0, 0.0, 18.98], [-0.0, 4.0, 18.98], [2.58, 6.0, 19.05], [-6.0, 10.0, 19.58], [-7.5, 12.45, 20.08], [4.03, 7.54, 20.08], [1.19, 4.48, 20.63], [1.19, 7.5, 20.62], [-8.86, 10.0, 21.17], [-6.06, 14.01, 21.7], [-8.66, 8.0, 21.8], [2.86, 4.01, 21.8], [0.36, 2.0, 21.81], [3.16, 6.01, 22.41], [-6.79, 11.68, 22.71], [-6.78, 8.31, 22.7], [1.68, 3.6, 23.39], [-9.85, 8.38, 23.4], [0.22, 5.98, 24.3], [-8.92, 10.01, 24.87], [5.49, 8.09, 24.48], [-0.26, 3.92, 24.47], [2.6, 6.07, 24.65], [-5.65, 10.02, 25.08], [-7.81, 12.18, 25.29], [3.72, 8.01, 25.27], [-3.74, 3.94, 7.03], [2.03, 8.07, 7.03], [-5.99, 6.0, 7.22], [-2.65, 2.0, 7.75], [0.28, 7.93, 7.86], [-5.49, 4.07, 7.86], [-2.59, 6.0, 7.54], [-0.27, 2.0, 7.82], [-1.67, 4.37, 8.96], [-1.67, 7.63, 8.96], [-4.74, 4.34, 9.66], [-4.74, 7.65, 9.66], [2.6, 10.0, 9.98], [-0.32, 6.0, 10.57], [2.92, 8.0, 10.59], [-2.84, 4.0, 10.59], [0.32, 10.0, 10.75], [-2.64, 6.0, 11.2], [-1.18, 3.51, 11.75], [4.59, 8.48, 11.75], [-4.03, 3.55, 12.31], [1.73, 8.45, 12.31], [-5.53, 6.0, 12.81], [-2.58, 2.0, 13.33], [-0.0, 8.0, 13.41], [-5.77, 4.0, 13.41], [-3.18, 6.0, 13.48], [-0.24, 2.0, 14.0], [-1.73, 4.45, 14.5], [-1.73, 7.54, 14.5], [-4.61, 4.45, 15.1], [-4.61, 7.54, 15.1], [2.64, 10.0, 15.6], [-0.3, 6.0, 16.12], [2.88, 8.0, 16.19], [-2.88, 4.0, 16.19], [0.3, 10.0, 16.27], [-2.64, 6.0, 16.79], [-1.15, 3.55, 17.29], [4.61, 8.45, 17.29], [-4.03, 3.55, 17.88], [1.73, 8.45, 17.88], [-5.53, 6.0, 18.38], [-2.58, 2.0, 18.9], [-0.0, 8.0, 18.98], [-5.77, 4.0, 18.98], [-3.18, 6.0, 19.05], [-0.24, 2.0, 19.58], [-1.73, 4.45, 20.08], [-1.73, 7.54, 20.08], [-4.58, 4.48, 20.63], [-4.58, 7.49, 20.62], [2.63, 10.0, 21.17], [-0.31, 6.0, 21.68], [2.85, 8.0, 21.79], [-2.92, 4.0, 21.8], [0.33, 10.01, 21.83], [-2.62, 6.0, 22.41], [-1.02, 3.64, 22.67], [4.76, 8.34, 22.66], [-4.1, 3.64, 23.43], [1.65, 8.38, 23.41], [-5.55, 5.98, 24.41], [2.52, 10.0, 24.9], [-0.32, 8.03, 24.47], [-0.34, 11.94, 24.53], [-3.17, 5.89, 24.65], [0.25, 1.99, 25.06], [-2.0, 4.0, 25.31], [-2.09, 7.82, 25.24], [-1.44, 6.72, 37.77], [0.14, 8.19, 36.17], [-1.93, 8.93, 34.55], [-1.37, 6.78, 31.24], [0.21, 8.25, 29.68], [-1.91, 9.05, 28.07], [-4.06, 9.63, 37.77], [-2.48, 11.1, 36.17], [-4.55, 11.83, 34.55], [-4.06, 9.71, 31.19], [-2.35, 11.1, 29.68], [-4.6, 11.89, 27.92], [-6.68, 12.54, 37.77], [-5.1, 14.01, 36.17], [4.36, 6.74, 34.55], [-6.64, 12.51, 31.2], [-5.08, 14.02, 29.61], [4.41, 6.77, 28.07], [-2.49, 3.09, 37.77], [-0.91, 4.56, 36.17], [-2.98, 5.29, 34.55], [-2.42, 3.17, 31.32], [-0.85, 4.59, 29.68], [-2.94, 5.39, 28.09], [-5.11, 5.99, 37.77], [-3.53, 7.46, 36.17], [-5.6, 8.2, 34.55], [-5.08, 6.08, 31.28], [-3.48, 7.51, 29.64], [-5.52, 8.17, 27.97], [-7.73, 8.9, 37.77], [-6.15, 10.37, 36.17], [-8.22, 11.11, 34.55], [-7.65, 8.88, 31.19], [-6.11, 10.4, 29.55], [-8.31, 11.02, 28.07], [1.18, 3.81, 37.77], [2.76, 5.28, 36.17], [0.69, 6.02, 34.55], [1.24, 3.89, 31.29], [2.8, 5.33, 29.64], [0.74, 6.07, 27.98], [2.23, 7.45, 37.77], [3.81, 8.92, 36.17], [1.74, 9.65, 34.55], [2.28, 7.47, 31.25], [3.87, 8.96, 29.73], [1.83, 9.73, 28.13], [-0.39, 10.36, 37.77], [-4.57, 3.83, 36.17], [-0.88, 12.56, 34.55], [-0.33, 10.38, 31.3], [-4.5, 3.92, 29.75], [-6.48, 4.53, 28.06], [-3.01, 13.27, 37.77], [-7.2, 6.74, 36.17], [-9.27, 7.47, 34.55], [-2.94, 13.28, 31.17], [-7.13, 6.75, 29.57], [-9.3, 7.41, 27.98], [-11.4, 8.18, 37.77], [-9.82, 9.65, 36.17], [-0.36, 2.38, 34.55], [-11.33, 8.18, 31.29], [-9.81, 9.73, 29.77], [-0.36, 2.44, 28.15]], "relaxed_positions_A": [[-3.74, 11.93, 7.03], [-3.74, 8.07, 7.03], [-5.99, 14.0, 7.22], [-2.65, 10.0, 7.75], [-5.49, 7.93, 7.86], [-5.49, 12.07, 7.86], [-8.36, 6.0, 7.54], [-0.27, 10.0, 7.82], [-1.67, 12.36, 8.96], [-7.44, 7.63, 8.96], [-4.74, 12.34, 9.66], [-10.5, 7.65, 9.66], [-3.17, 10.0, 9.98], [-6.08, 6.0, 10.57], [-2.84, 8.0, 10.59], [-2.84, 12.0, 10.59], [-5.44, 10.0, 10.75], [-8.41, 6.0, 11.2], [-1.18, 11.51, 11.75], [-1.18, 8.48, 11.75], [-4.03, 11.54, 12.31], [-4.03, 8.45, 12.31], [-5.53, 14.0, 12.81], [-2.58, 10.0, 13.33], [-5.77, 8.0, 13.41], [-5.77, 12.0, 13.41], [-3.18, 14.0, 13.48], [-0.24, 10.0, 14.0], [-1.73, 12.45, 14.5], [-7.5, 7.54, 14.5], [-4.61, 12.45, 15.1], [-10.38, 7.54, 15.1], [-3.12, 10.0, 15.6], [-6.07, 6.0, 16.12], [-2.88, 8.0, 16.19], [-2.88, 12.0, 16.19], [-5.46, 10.0, 16.27], [-8.41, 6.0, 16.79], [-1.15, 11.54, 17.29], [-1.15, 8.45, 17.29], [-4.03, 11.54, 17.88], [-4.03, 8.45, 17.88], [-5.53, 14.0, 18.38], [-2.58, 10.0, 18.9], [-5.77, 8.0, 18.98], [-5.77, 12.0, 18.98], [-3.18, 14.0, 19.05], [-0.24, 10.0, 19.58], [-1.73, 12.45, 20.08], [-7.5, 7.54, 20.08], [-4.59, 12.49, 20.64], [-10.35, 7.52, 20.65], [-3.11, 10.0, 21.18], [-6.08, 5.99, 21.67], [-2.92, 7.99, 21.79], [-2.92, 12.0, 21.79], [-5.43, 10.0, 21.83], [-8.36, 6.0, 22.4], [-1.02, 11.65, 22.71], [-1.03, 8.37, 22.7], [-4.1, 11.63, 23.42], [-4.1, 8.38, 23.42], [-5.5, 14.02, 24.47], [-3.19, 10.0, 24.86], [-6.01, 8.06, 24.54], [-6.02, 11.95, 24.53], [-3.13, 14.03, 24.62], [0.16, 9.99, 25.11], [-2.06, 12.07, 25.32], [-7.77, 7.94, 25.36], [2.03, 3.94, 7.03], [-9.5, 8.07, 7.03], [-0.22, 6.0, 7.22], [-8.42, 10.0, 7.75], [-11.25, 7.93, 7.86], [0.28, 4.07, 7.86], [3.17, 6.0, 7.54], [-6.04, 10.0, 7.82], [-7.44, 12.36, 8.96], [4.09, 7.63, 8.96], [1.03, 4.34, 9.66], [1.03, 7.65, 9.66], [-8.93, 10.0, 9.98], [-6.08, 14.0, 10.57], [-8.61, 8.0, 10.59], [-8.61, 12.0, 10.59], [0.32, 2.0, 10.75], [3.12, 6.0, 11.2], [-6.94, 11.51, 11.75], [-6.94, 8.48, 11.75], [1.73, 3.55, 12.31], [-9.8, 8.45, 12.31], [0.24, 6.0, 12.81], [-8.35, 10.0, 13.33], [0.0, 0.0, 13.41], [0.0, 4.0, 13.41], [2.58, 6.0, 13.48], [-6.0, 10.0, 14.0], [-7.5, 12.45, 14.5], [4.03, 7.54, 14.5], [1.15, 4.45, 15.1], [1.15, 7.54, 15.1], [-8.89, 10.0, 15.6], [-6.07, 14.0, 16.12], [-8.65, 8.0, 16.19], [2.88, 4.0, 16.19], [0.3, 2.0, 16.27], [3.12, 6.0, 16.79], [-6.92, 11.54, 17.29], [-6.92, 8.45, 17.29], [1.73, 3.55, 17.88], [-9.8, 8.45, 17.88], [0.24, 6.0, 18.38], [-8.35, 10.0, 18.9], [0.0, 0.0, 18.98], [0.0, 4.0, 18.98], [2.58, 6.0, 19.05], [-6.0, 10.0, 19.58], [-7.5, 12.45, 20.08], [4.03, 7.54, 20.08], [1.18, 4.48, 20.65], [1.18, 7.52, 20.65], [-8.86, 10.0, 21.19], [-6.06, 14.0, 21.67], [-8.66, 8.0, 21.78], [2.87, 4.01, 21.79], [0.35, 2.0, 21.8], [3.18, 6.0, 22.4], [-6.8, 11.64, 22.73], [-6.79, 8.34, 22.74], [1.69, 3.62, 23.41], [-9.83, 8.34, 23.43], [0.25, 5.99, 24.4], [-8.89, 10.0, 24.83], [5.53, 8.08, 24.5], [-0.23, 3.92, 24.5], [2.64, 6.06, 24.62], [-5.57, 10.01, 25.13], [-7.78, 12.14, 25.34], [3.77, 7.98, 25.35], [-3.74, 3.94, 7.03], [2.03, 8.07, 7.03], [-5.99, 6.0, 7.22], [-2.65, 2.0, 7.75], [0.28, 7.93, 7.86], [-5.49, 4.07, 7.86], [-2.59, 6.0, 7.54], [-0.27, 2.0, 7.82], [-1.67, 4.37, 8.96], [-1.67, 7.63, 8.96], [-4.74, 4.34, 9.66], [-4.74, 7.65, 9.66], [2.6, 10.0, 9.98], [-0.32, 6.0, 10.57], [2.92, 8.0, 10.59], [-2.84, 4.0, 10.59], [0.32, 10.0, 10.75], [-2.64, 6.0, 11.2], [-1.18, 3.51, 11.75], [4.59, 8.48, 11.75], [-4.03, 3.55, 12.31], [1.73, 8.45, 12.31], [-5.53, 6.0, 12.81], [-2.58, 2.0, 13.33], [0.0, 8.0, 13.41], [-5.77, 4.0, 13.41], [-3.18, 6.0, 13.48], [-0.24, 2.0, 14.0], [-1.73, 4.45, 14.5], [-1.73, 7.54, 14.5], [-4.61, 4.45, 15.1], [-4.61, 7.54, 15.1], [2.64, 10.0, 15.6], [-0.3, 6.0, 16.12], [2.88, 8.0, 16.19], [-2.88, 4.0, 16.19], [0.3, 10.0, 16.27], [-2.64, 6.0, 16.79], [-1.15, 3.55, 17.29], [4.61, 8.45, 17.29], [-4.03, 3.55, 17.88], [1.73, 8.45, 17.88], [-5.53, 6.0, 18.38], [-2.58, 2.0, 18.9], [0.0, 8.0, 18.98], [-5.77, 4.0, 18.98], [-3.18, 6.0, 19.05], [-0.24, 2.0, 19.58], [-1.73, 4.45, 20.08], [-1.73, 7.54, 20.08], [-4.59, 4.47, 20.65], [-4.59, 7.51, 20.65], [2.65, 10.0, 21.19], [-0.3, 6.0, 21.67], [2.86, 8.0, 21.79], [-2.91, 4.0, 21.79], [0.33, 10.01, 21.81], [-2.59, 6.0, 22.4], [-1.03, 3.63, 22.72], [4.75, 8.36, 22.71], [-4.08, 3.67, 23.46], [1.69, 8.34, 23.44], [-5.51, 5.99, 24.5], [2.58, 10.0, 24.87], [-0.27, 8.05, 24.48], [-0.29, 11.93, 24.52], [-3.12, 5.92, 24.64], [0.29, 1.99, 25.12], [-1.96, 4.01, 25.38], [-2.02, 7.85, 25.33], [-1.41, 6.72, 38.12], [0.17, 8.2, 36.52], [-1.9, 8.93, 34.89], [-1.43, 6.75, 31.33], [0.18, 8.23, 29.77], [-1.92, 9.05, 28.17], [-4.03, 9.63, 38.12], [-2.45, 11.1, 36.52], [-4.53, 11.84, 34.89], [-4.09, 9.67, 31.33], [-2.43, 11.12, 29.76], [-4.54, 11.91, 28.1], [-6.65, 12.54, 38.12], [-5.07, 14.01, 36.52], [4.38, 6.75, 34.89], [-6.68, 12.51, 31.35], [-5.09, 14.04, 29.75], [4.39, 6.76, 28.17], [-2.46, 3.09, 38.12], [-0.88, 4.56, 36.52], [-2.95, 5.29, 34.89], [-2.48, 3.14, 31.39], [-0.87, 4.56, 29.76], [-2.97, 5.39, 28.17], [-5.08, 6.0, 38.12], [-3.5, 7.47, 36.52], [-5.57, 8.2, 34.89], [-5.11, 6.05, 31.39], [-3.51, 7.51, 29.75], [-5.52, 8.21, 28.11], [-7.7, 8.91, 38.12], [-6.12, 10.38, 36.52], [-8.19, 11.11, 34.89], [-7.7, 8.87, 31.33], [-6.13, 10.4, 29.7], [-8.26, 11.08, 28.16], [1.21, 3.82, 38.12], [2.79, 5.29, 36.52], [0.72, 6.02, 34.89], [1.19, 3.86, 31.38], [2.79, 5.31, 29.77], [0.74, 6.07, 28.14], [2.26, 7.45, 38.12], [3.84, 8.92, 36.52], [1.76, 9.66, 34.89], [2.24, 7.46, 31.37], [3.85, 8.94, 29.8], [1.81, 9.72, 28.21], [-0.36, 10.36, 38.12], [-4.55, 3.83, 36.52], [-0.86, 12.57, 34.89], [-0.37, 10.36, 31.39], [-4.54, 3.9, 29.83], [-6.52, 4.57, 28.17], [-2.98, 13.27, 38.12], [-7.17, 6.74, 36.52], [-9.24, 7.48, 34.89], [-2.98, 13.27, 31.31], [-7.15, 6.75, 29.71], [-9.3, 7.48, 28.13], [-11.37, 8.18, 38.12], [-9.79, 9.65, 36.52], [-0.33, 2.39, 34.89], [-11.38, 8.18, 31.4], [-9.81, 9.67, 29.8], [-0.35, 2.43, 28.2]], "largest_force_eV_per_A": 0.072}, "run_times": ["structure search with the learned potential PET-MAD and D3 (276 atoms): 666 s on 16 vCPUs (AMD EPYC).", "r²SCAN+rVV10 potentials and edges of a bulk crystal in our DFT code (20 atoms): 6 s on 16 vCPUs (AMD EPYC).", "HSE06 band edges of a bulk crystal in our DFT code (20 atoms): 22 s on 60 vCPUs (AMD EPYC).", "r²SCAN+rVV10 relaxation of a slab in our DFT code, 4 runs (66 to 276 atoms): 98 to 3,846 s each on 16 vCPUs (Intel Xeon).", "r²SCAN+rVV10 single point of a slab in our DFT code (276 atoms): 396 s on 60 vCPUs (AMD EPYC).", "r²SCAN+rVV10 single point of a slab in our DFT code, 2 runs (66 to 210 atoms): 103 to 407 s each on 16 vCPUs (Intel Xeon)."]}